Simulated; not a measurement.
{"property": "local vibrational modes of a defect", "host": "silicon", "formula": "Si", "defect": "Ge on a site of Si paired with an interstitial F", "symbol": "Ge_Si–F_i", "charge": "+1", "space_group_of_the_host": "Fd-3m", "series": ["Local modes of an interstitial F paired with another defect, in silicon", "Local modes of Ge_Si–F_i in silicon, by charge", "Local modes of Ge_Si–F_i(+1) across hosts"], "method": "Every value is calculated by DFT, and not measured, in the plane-wave PAW program VASP 6.6.1, and is in the meta-GGA r²SCAN unless it's under another method's name. The cell has 216 sites, on the lattice of r²SCAN in our DFT code, with one mean-value k-point, a cutoff of 500 eV and the PAW files F_GW_new, Ge_d and Si. Its charge has a uniform background, and its forces no correction for that. Each run began with a rough one in PBEsol, from neutral atoms, whose mismatch in charge can set off a BRMIX warning there. The form and spin that it starts from were the lowest at this charge in HSE06, in a search of many sites, shapes and spins in our DFT code, on an earlier build, in which this charge is stable for some Fermi levels. That leaves out states whose carrier spreads into the host's bands. Such a search misses a lower form in about 4% of cases. r²SCAN relaxed that start, and moved the light atom (F#1) by ±0.02 Å along three axes. The other force constants began as the perfect supercell's in r²SCAN, with guessed springs for new bonds. Those that a local mode needs were then calculated, by further moves along it, until at least 95% of it lay along calculated moves. That analysis is by our own code. To compare methods, r²SCAN, the screened hybrid HSE06 and the GGAs PBEsol and RPBE were each set to relax the defect in a cell of 64 sites with one k-point, and to move it there along the highest of those modes, up to three (only the highest of a degenerate set), allowing for a small change in their shape. All keep that one lattice. Each method's own would change its values. There is no dispersion term, spin–orbit coupling, temperature or zero-point expansion of the lattice.", "lab_check": "For modes of heavier atoms, r²SCAN passed a check against 45 measured lines in semiconductors, with none in an oxide. It found no mode for one. Its harmonic values of the rest were 2.0% off on average and 9% at worst, and its changes between defects in one host were 8% off, with the right sign in 269 of the 270 that were over 3%. HSE06 was about 2% off, and PBEsol and RPBE 3 to 4% too low. Over both H and heavier atoms, 45 isotope shifts were 4.6% off. Most of the measured lines were read in abstracts, reviews and tables, and no mode in a gap of the host's bands was among them.", "known_error": "In four defects in silicon, a 2×2×2 k-mesh changed the local modes in this cell by at most 1.3%. But it changed the two of H beside Pt by 6% and 25%, and H beside Ag didn't converge on it, so a defect with a deep level and a soft bond can be much further off. Harder PAW files at 950 eV changed 115 defects' modes by 0.5% on average and 7% at most. Moving every atom changed three defects' by at most 0.2%. A mode near a band's edge can count as local in one cell and not in another, and one can be missed if it's weakly localised, above all in a gap, or if it lies mostly on a displaced neighbour. Under 1,000 cm⁻¹ HSE06's values, which come from its forces, are now and then rough. ", "definitions": "A local mode here lies outside the perfect crystal's phonon bands (over 1% above their top, or in a gap and 2.5% clear of them), and has at least 30% of its kinetic energy on the light atoms and their neighbours. The defect's other atoms may have modes of their own, which are given apart, and only where they were calculated and lie over 2% above the bands. The point group is that of the atoms within about 3 Å of the defect, to 0.05 Å. Modes that it makes degenerate are given as one, at their mean, since the cell's shape and its k-points can split them, and can lower the point group too. Wavenumbers are harmonic unless they're called anharmonic, and are for each element's commonest isotope. Whether a mode shows in infrared absorption or Raman scattering isn't calculated. A light atom's force constants and own wavenumbers are with every other atom held, along its three principal axes, and aren't lines of a spectrum. Its quartiles are those of the wavenumbers among which its kinetic energy along that axis is shared once all atoms move. Inside the host's bands these are rough, since they rest mostly on the perfect crystal's force constants, and are no sharp lines. A small v is a vacancy.", "structure_in_r²SCAN": {"shape": "One F lies between the sites, with 2 Si at 1.75 Å. One Ge lies on a 4-fold site of Si, with 4 Si at 2.36 to 2.40 Å. Those two atoms are 3.17 Å apart. Of the host's other atoms, these have drawn apart: Si–Si from 2.36 to 3.49 Å.", "point_group": "C1, but within 0.15 Å of Cs", "atoms_Å": {"F#1": "0.000 0.000 0.000", "Si#2": "-0.998 1.075 0.949", "Si#3": "1.002 -0.926 -1.095", "Ge#4": "-2.134 2.220 -0.771"}, "largest_force_left_eV/Å": 0.008}, "electrons_in_r²SCAN": {"net_spin_μB": 0, "least_gap_within_one_spin_at_the_k_point_eV": 1.07, "energies_of_other_net_spins_above_it_unrelaxed_with_64_sites_and_one_k_point_eV": {"2 μB": 1.27}}, "top_of_the_host's_phonon_bands_in_r²SCAN": "519 cm⁻¹, from the force constants of a perfect cell of 216 sites.", "local_modes": [{"r²SCAN_wavenumber_cm⁻¹": 604, "degeneracy": 1, "lies": "16% above the host's phonon bands", "motion": "F#1 moves to and fro between Si#2 and Si#3, lengthening one distance as it shortens the other: an asymmetric stretch.", "shares_of_its_kinetic_energy": {"F#1": 0.81, "Si#2": 0.08, "Si#3": 0.07}, "moves_for_a_longest_of_1": {"F#1": "0.58 -0.57 -0.59", "Si#2": "-0.15 0.16 0.14", "Si#3": "-0.14 0.12 0.16"}, "changes_of_bonds_with_those_moves": {"F#1–Si#2": 1.26, "F#1–Si#3": -1.24}, "direction_of_F#1's_move": "1° from a ⟨111⟩ direction", "by_method_with_64_sites_and_one_k_point_cm⁻¹": {"r²SCAN": 625, "HSE06": 621, "PBEsol": 560, "RPBE": 560}, "methods'_range_as_%_of_their_mean": 11.1}], "light_atoms_in_r²SCAN": [{"atom": "F#1", "neighbours_Å": {"Si#2": 1.747, "Si#3": 1.749}, "angle_between_them_°": 173, "principal_axes": [{"axis": "-0.58 0.57 0.58", "force_constant_eV/Å²": 21.4, "own_wavenumber_cm⁻¹": 553, "quartiles_cm⁻¹": [600, 600, 600]}, {"axis": "-0.03 -0.73 0.68", "force_constant_eV/Å²": 0.93, "own_wavenumber_cm⁻¹": 115, "quartiles_cm⁻¹": [40, 40, 150]}, {"axis": "0.82 0.37 0.44", "force_constant_eV/Å²": 0.76, "own_wavenumber_cm⁻¹": 104, "quartiles_cm⁻¹": [30, 30, 120]}]}], "bonds_by_method_with_64_sites_and_one_k_point_Å": {"mean from F#1 to Si#2 and Si#3": {"r²SCAN": 1.741, "HSE06": 1.741, "PBEsol": 1.772, "RPBE": 1.779}}, "host_crystal": {"primitive_cell_Å": ["0.0000 2.7221 -2.7221", "-2.7221 -2.7221 0.0000", "0.0000 2.7221 2.7221"], "supercell_matrices": {"216 sites": [[-3, -6, -3], [-3, 0, 3], [-3, 0, -3]], "64 sites": [[-2, -4, -2], [-2, 0, 2], [-2, 0, -2]]}}, "run_times": ["r²SCAN relaxation, force constants and local modes, in VASP, in the main cell (217 atoms): 4,576 s on 32 vCPUs (AMD EPYC).", "r²SCAN relaxation and displacements, in VASP, in the small cell (65 atoms): 282 s on 16 vCPUs (AMD EPYC).", "HSE06 relaxation and displacements, in VASP, in the small cell (65 atoms): 425 s on 16 vCPUs (AMD EPYC).", "PBEsol relaxation and displacements, in VASP, in the small cell (65 atoms): 279 s on 16 vCPUs (AMD EPYC).", "RPBE relaxation and displacements, in VASP, in the small cell (65 atoms): 262 s on 16 vCPUs (AMD EPYC).", "r²SCAN single point at another spin, in VASP, in the small cell (65 atoms): 77 s on 16 vCPUs (AMD EPYC)."]}